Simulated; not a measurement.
{"series": "Adsorption of SiH4 on amorphous HfO₂, beyond DFT", "what_changes": "how the surface is ended", "about": "These values are gathered from the members' own records, and the series may have further members that aren't given here. A pair of members is compared in the methods that have both. The methods disagree on it if two put it in opposite orders, each by more than any stated margin, and it's otherwise too close to tell if one is within that margin. Signs are counted likewise. A percentage is null where the mean size is within the margin. Agreement between methods doesn't show that they're right.", "quantities": [{"quantity": "adsorption energy, in eV", "methods_and_checks": ["Plane-wave PAW DFT, with one adsorbate in a periodic slab's cell. A learned potential proposed the poses, r²SCAN+rVV10 relaxed the best, and the other functionals took its lowest structure, which they relaxed again on metals and left as it was elsewhere, so another form may be lower in them. Each value is for the lowest structure found in which the adsorbate stays whole, counted from the clean slab and the free adsorbate, and is negative for binding. A member that reacted in every start, or in effect in its lowest structure, is missing. Reactions weren't searched for and no barrier was calculated, so a member with no remark on a lower product may be only metastable too. Members can also differ in their cell, as each one's coverage shows, and unlike surfaces in their slab's thickness and in how fully they're ended. The methods beyond DFT are single points on r²SCAN+rVV10's structures. The RPA takes the whole slab and PBEsol's orbitals, and rSE adds renormalised single excitations. A CCSD(T)-corrected value is RPA+rSE's on the slab, or failing that r²SCAN+rVV10's, plus CCSD(T)'s difference from it on a capped cluster."], "members": [{"member": "amorphous HfO₂ with 6.7 F per nm²", "note": "0.8 per nm²; H partly bonded to the surface's Hf at 2.50 Å, reaching below the outermost atoms; counted from a metastable form of the clean slab; in r²SCAN+rVV10 its class is unchecked against measurements; in RPA+rSE its class is unchecked against measurements", "RPA+rSE": -0.49, "RPA": -0.34, "r²SCAN+rVV10": -0.48, "rev-vdW-DF2": -0.39, "RPBE-D3": -0.44, "HSE06-D3": -0.57, "ωB97M-V": -0.53}, {"member": "amorphous HfO₂ with 6.7 OH per nm²", "note": "0.8 per nm²; H partly bonded to the surface's Hf at 2.63 Å, reaching below the outermost atoms; in r²SCAN+rVV10 its class is unchecked against measurements; in RPA+rSE its class is unchecked against measurements", "RPA+rSE": -0.41, "RPA": -0.26, "r²SCAN+rVV10": -0.4, "rev-vdW-DF2": -0.33, "RPBE-D3": -0.39, "HSE06-D3": -0.51, "ωB97M-V": -0.45}], "agreement": {"margin": 0.05, "all methods": {"on_each_member's_sign": {"agree": 2, "disagree": 0}, "on_each_pair's_order": {"agree": 0, "disagree": 0, "too_close_to_tell": 1}}, "RPA against RPA+rSE": {"on_each_member's_sign": {"agree": 2, "disagree": 0}, "on_each_pair's_order": {"agree": 1, "disagree": 0}, "mean_difference": 0.15, "mean_absolute_difference_as_percent_of_the_mean_size": 33.3, "mean_absolute_difference_in_changes_between_members_as_percent_of_their_mean_size": 0.0}, "r²SCAN+rVV10 against RPA+rSE": {"on_each_member's_sign": {"agree": 2, "disagree": 0}, "on_each_pair's_order": {"agree": 1, "disagree": 0}, "mean_difference": 0.01, "mean_absolute_difference_as_percent_of_the_mean_size": 2.2, "mean_absolute_difference_in_changes_between_members_as_percent_of_their_mean_size": 0.0}, "rev-vdW-DF2 against RPA+rSE": {"on_each_member's_sign": {"agree": 2, "disagree": 0}, "on_each_pair's_order": {"agree": 1, "disagree": 0}, "mean_difference": 0.09, "mean_absolute_difference_as_percent_of_the_mean_size": 20.0, "mean_absolute_difference_in_changes_between_members_as_percent_of_their_mean_size": 25.0}, "RPBE-D3 against RPA+rSE": {"on_each_member's_sign": {"agree": 2, "disagree": 0}, "on_each_pair's_order": {"agree": 0, "disagree": 0, "too_close_to_tell": 1}, "mean_difference": 0.035, "mean_absolute_difference_as_percent_of_the_mean_size": 7.8, "mean_absolute_difference_in_changes_between_members_as_percent_of_their_mean_size": 37.5}, "HSE06-D3 against RPA+rSE": {"on_each_member's_sign": {"agree": 2, "disagree": 0}, "on_each_pair's_order": {"agree": 1, "disagree": 0}, "mean_difference": -0.09, "mean_absolute_difference_as_percent_of_the_mean_size": 20.0, "mean_absolute_difference_in_changes_between_members_as_percent_of_their_mean_size": 25.0}, "ωB97M-V against RPA+rSE": {"on_each_member's_sign": {"agree": 2, "disagree": 0}, "on_each_pair's_order": {"agree": 1, "disagree": 0}, "mean_difference": -0.04, "mean_absolute_difference_as_percent_of_the_mean_size": 8.9, "mean_absolute_difference_in_changes_between_members_as_percent_of_their_mean_size": 0.0}}}]}